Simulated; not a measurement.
{"material": "P-4m2 CdZnTe₂(100) [zincblende (110)] on Cmcm SnSe(010)", "family": "junctions of semiconductors and insulators", "design": {"substrate": "SnSe Cmcm", "film": "CdZnTe2", "fit": 1}, "method": "One abrupt interface between two stoichiometric slabs in vacuum, at 0 K, with the film strained to the substrate. Indices are on the axes of each space group's standard setting. Each crystal was relaxed beforehand in r²SCAN+rVV10 in VASP. The learned potential PET-MAD ranked its faces and endings, and with D3 chose the arrangement, and but for magnetic metals and some other magnets set the film's thinning and inner displacements and each slab's far face, which DFT holds as they are. r²SCAN+rVV10 in our DFT code (PAW, 480 eV, dipole correction) relaxed up to 6 Å on each side of the interface, and the same atoms of each slab alone, for up to three pairs of endings. The values are those of the pair with the highest work of separation less the cost of its two cuts, which is the potential's less what the bare slabs gain in DFT. Band edges are those of the unstrained bulk crystals in HSE06, plus any spin–orbit shift from r²SCAN in VASP, lined up by the atoms' potentials in each slab's middle, and followed to the interface along any field there.", "check_against_measurements": {"summary": "The valence offsets were compared with published measurements on 103 pairs, whatever face was measured, and the conduction offsets on 40, many of them derived from measured gaps. They were 0.91 and 0.93 eV off (root mean square). Half of the valence offsets were within 0.38 eV, but 19 missed by over 1 eV, and the worst by 3.9 eV. Sorted afterwards, those with a face that is said to be made neutral by a partly filled plane, or with a warning of a field, did no better than predicting no change, and those with a gap of over 6 eV were about 1.2 eV off. The work and the dipole are unchecked. About a fifth of the library was added after this comparison: most of its magnets, ordered alloys and semimetals, every crystal of over 24 atoms, and those with Pr, Nd or a noble gas.", "properties": {"valence offset": {"bar": "missed, with a mean error in a change of 0.92 eV, against a bar of 0.35 and 1.76 for predicting no change", "least_change_taken_as_resolved": "0.95 eV"}, "conduction offset": {"bar": "missed, with a mean error in a change of 0.70 eV, against a bar of 0.35 and 1.42 for predicting no change", "least_change_taken_as_resolved": "0.95 eV"}}}, "known_limit": "Our DFT code often warns that a k-mesh, which is shifted off Γ, lacks the crystal's symmetry. For 107 bulk crystals with that warning, the HSE06 gaps were within 0.1 eV of VASP's. Its effect on the slabs is untested.", "warnings": ["Under this face, CdZnTe₂'s ordered cell has planes with unlike shares of Cd and Zn, where a random alloy's are alike. So its bare levels and the values belong to this ordering and ending, and needn't be the alloy's.", "CdZnTe₂ is a small ordered cell, which stands for a crystal whose mixed atoms are usually disordered. Its gap and band edges may differ from a random one's by a few tenths of an eV.", "Nothing tests how far the two crystals would react in time, or whether this interface could be grown. Other faces, endings or oxygen contents can give very different values."], "substrate": {"formula": "SnSe", "space_group": "Cmcm", "lattice_lengths_A": [4.255, 11.738, 4.228], "face": "(010)", "cells_in_the_ending": 1, "outer_planes_before_relaxing": "SnSe, SnSe at 2.8 Å", "on_the_relaxed_bare_face": "each element's outermost atom lies at a depth of 0.0 Å for Sn and 0.3 Å for Se", "hse06_gap_eV": 0.49, "r2scan_rvv10_gap_without_spin_orbit_coupling_eV": 0.32, "spin_orbit_coupling_included": true, "bare_ionisation_energy_eV": 4.43, "bare_electron_affinity_eV": 3.94}, "film": {"formula": "CdZnTe2", "space_group": "P-4m2", "lattice_lengths_A": [4.431, 4.431, 6.381], "face": "(100)", "cells_in_the_ending": 1, "outer_planes_before_relaxing": "CdTe, ZnTe at 2.2 Å", "on_the_relaxed_bare_face": "each element's outermost atom lies at a depth of 0.0 Å for Te, 0.8 Å for Cd and 2.3 Å for Zn", "note": "The lattice lengths are the unstrained crystal's, and the bare levels the strained film's.", "hse06_gap_eV": 1.53, "r2scan_rvv10_gap_without_spin_orbit_coupling_eV": 1.36, "spin_orbit_coupling_included": true, "bare_ionisation_energy_eV": 5.29, "bare_electron_affinity_eV": 3.76}, "fit": "2 cells of CdZnTe₂(100) on 3 of SnSe(010), with [010] along [100], in 54.0 Å² and 88 atoms; the film is strained by −0.6% and −4.0% in the plane and +1.7% along its normal", "values": {"valence_offset_eV": -0.46, "conduction_offset_eV": 0.58, "work_of_separation_J_per_m2": 0.32, "shortest_distance_across_A": 3.12, "interface_dipole_eV": 0.4, "alignment": "straddling (type I), with the lower conduction edge in SnSe and the higher valence edge in SnSe"}, "standard_errors": {}, "definitions": {"valence_offset_eV": "The film's valence edge less the substrate's.", "conduction_offset_eV": "The film's conduction edge less the substrate's.", "work_of_separation_J_per_m2": "The energy to part the interface into two relaxed slabs, with the film still strained.", "shortest_distance_across_A": "The shortest distance between an atom of the substrate and one of the film.", "interface_dipole_eV": "How far joining raises the film's levels against the substrate's, from where a common vacuum level puts them."}, "search": ["the learned potential PET-MAD, with D3's dispersion, relaxed 32 placings of 2 pairs of endings, and has a work of separation of 0.32 J/m² for this one", "SnSe ends, before relaxing and in one cell of its face, in SnSe, SnSe at 2.8 Å", "CdZnTe₂ ends, before relaxing and in one cell of its face, in CdTe, ZnTe at 2.2 Å", "CdZnTe₂'s indices are on its ordered cell's axes, and its (100) is the (110) face of its parent zincblende"], "other_endings": ["in the same DFT with CdZnTe₂ ending in ZnTe, CdTe at 2.2 Å, which ranks 0.09 J/m² behind: valence offset −1.10 eV, conduction offset −0.06 eV, dipole −0.15 eV and work of separation 0.23 J/m², with a bare ionisation energy of 5.38 eV for CdZnTe₂ and Te–Sn nearest across (its joined cell's furthest atom, of Zn, moved 0.70 Å)"], "bonding": "shortest distance across 3.12 Å (Cd–Sn, the film's atom first); contacts within 1.17 times their covalent radii and 0.7 Å of both atoms' shortest: Cd–Sn 1.9 per nm² at 3.12 Å", "structure": {"cell_A": [[0.0, 4.255, 0.0], [-12.685, 0.0, 0.0], [0.0, 0.0, 57.6]], "symbols": "Sn Se Se Sn Sn Se Se Sn Sn Se Se Sn Sn Se Se Sn Sn Se Se Sn Sn Se Se Sn Sn Se Se Sn Sn Se Se Sn Sn Se Se Sn Sn Se Se Sn Sn Se Se Sn Sn Se Se Sn Zn Te Cd Te Zn Te Cd Te Zn Te Cd Te Zn Te Cd Te Zn Te Cd Te Zn Te Cd Te Zn Te Cd Te Zn Te Cd Te Zn Te Cd Te Zn Te Cd Te", "substrate_atoms": 48, "positions_from_the_learned_potential_A": [[-7.54, 4.09, 6.66], [-5.26, 2.06, 6.91], [-7.38, 4.18, 9.36], [-5.44, 1.94, 9.61], [-7.4, 2.13, 12.6], [-5.29, 0.0, 12.84], [-7.4, 2.13, 15.3], [-5.29, 0.0, 15.55], [-7.4, 0.0, 18.47], [-5.29, 2.13, 18.71], [-7.4, 0.0, 21.17], [-5.29, 2.13, 21.42], [-7.46, 2.51, 24.27], [-5.33, 0.11, 24.74], [-7.39, 2.25, 26.94], [-5.31, 0.44, 27.39], [-3.31, 4.09, 6.66], [-1.04, 2.06, 6.91], [-3.16, 4.18, 9.36], [-1.21, 1.94, 9.61], [-3.17, 2.13, 12.6], [-1.06, 0.0, 12.84], [-3.17, 2.13, 15.3], [-1.06, 0.0, 15.55], [-3.17, 0.0, 18.47], [-1.06, 2.13, 18.71], [-3.17, 0.0, 21.17], [-1.06, 2.13, 21.42], [-3.21, 2.5, 24.36], [-1.11, 0.12, 24.62], [-3.27, 2.25, 27.07], [-1.07, 0.38, 27.35], [-11.76, 4.09, 6.66], [-9.49, 2.06, 6.91], [-11.61, 4.18, 9.36], [-9.67, 1.94, 9.61], [-11.63, 2.13, 12.6], [-9.51, 0.0, 12.84], [-11.63, 2.13, 15.3], [-9.51, 0.0, 15.55], [-11.63, 0.0, 18.47], [-9.51, 2.13, 18.71], [-11.63, 0.0, 21.17], [-9.51, 2.13, 21.42], [-11.65, 2.53, 24.43], [-9.53, 0.12, 24.69], [-11.66, 2.25, 27.15], [-9.48, 0.41, 27.43], [-3.07, 2.1, 50.09], [-4.25, 4.23, 50.94], [-5.71, 4.23, 48.55], [-1.19, 2.1, 48.33], [-2.67, 2.09, 46.17], [-4.18, 4.22, 46.16], [-5.83, 4.22, 43.91], [-1.28, 2.09, 43.91], [-2.67, 2.09, 41.66], [-4.18, 4.22, 41.66], [-5.83, 4.22, 39.41], [-1.28, 2.09, 39.41], [-2.67, 2.09, 37.15], [-4.18, 4.22, 37.15], [-5.75, 4.22, 34.84], [-1.34, 2.09, 34.87], [-2.72, 2.09, 32.59], [-4.25, 4.22, 32.48], [-6.09, 4.25, 30.34], [-1.36, 2.1, 30.36], [-9.42, 2.1, 50.09], [-10.59, 4.23, 50.94], [-12.06, 4.23, 48.55], [-7.53, 2.1, 48.33], [-9.01, 2.09, 46.17], [-10.53, 4.22, 46.16], [-12.17, 4.22, 43.91], [-7.62, 2.09, 43.91], [-9.01, 2.09, 41.66], [-10.53, 4.22, 41.66], [-12.17, 4.22, 39.41], [-7.62, 2.09, 39.41], [-9.01, 2.09, 37.15], [-10.53, 4.22, 37.15], [-12.22, 4.22, 34.95], [-7.54, 2.09, 34.97], [-8.87, 2.09, 32.72], [-10.42, 4.22, 32.81], [-12.47, 4.23, 31.03], [-7.87, 2.12, 30.35]], "relaxed_positions_A": [[-7.54, 4.09, 6.66], [-5.26, 2.06, 6.91], [-7.38, 4.18, 9.36], [-5.44, 1.94, 9.61], [-7.4, 2.13, 12.6], [-5.29, 0.0, 12.84], [-7.4, 2.13, 15.3], [-5.29, 0.0, 15.55], [-7.4, 0.0, 18.47], [-5.29, 2.13, 18.71], [-7.4, 0.0, 21.17], [-5.29, 2.13, 21.42], [-7.44, 2.48, 24.26], [-5.33, 0.08, 24.75], [-7.41, 2.23, 26.93], [-5.32, 0.42, 27.4], [-3.31, 4.09, 6.66], [-1.04, 2.06, 6.91], [-3.16, 4.18, 9.36], [-1.21, 1.94, 9.61], [-3.17, 2.13, 12.6], [-1.06, 0.0, 12.84], [-3.17, 2.13, 15.3], [-1.06, 0.0, 15.55], [-3.17, 0.0, 18.47], [-1.06, 2.13, 18.71], [-3.17, 0.0, 21.17], [-1.06, 2.13, 21.42], [-3.21, 2.47, 24.35], [-1.11, 0.1, 24.6], [-3.26, 2.24, 27.06], [-1.09, 0.34, 27.32], [-11.76, 4.09, 6.66], [-9.49, 2.06, 6.91], [-11.61, 4.18, 9.36], [-9.67, 1.94, 9.61], [-11.63, 2.13, 12.6], [-9.51, 0.0, 12.84], [-11.63, 2.13, 15.3], [-9.51, 0.0, 15.55], [-11.63, 0.0, 18.47], [-9.51, 2.13, 18.71], [-11.63, 0.0, 21.17], [-9.51, 2.13, 21.42], [-11.64, 2.49, 24.41], [-9.53, 0.1, 24.68], [-11.66, 2.24, 27.13], [-9.5, 0.37, 27.41], [-3.07, 2.11, 50.11], [-4.25, 4.24, 50.96], [-5.71, 4.23, 48.57], [-1.19, 2.11, 48.35], [-2.67, 2.1, 46.19], [-4.18, 4.22, 46.19], [-5.83, 4.22, 43.93], [-1.27, 2.09, 43.93], [-2.67, 2.1, 41.68], [-4.18, 4.22, 41.68], [-5.83, 4.22, 39.43], [-1.27, 2.09, 39.43], [-2.67, 2.1, 37.18], [-4.18, 4.22, 37.17], [-5.75, 4.22, 34.86], [-1.33, 2.09, 34.89], [-2.69, 2.09, 32.6], [-4.24, 4.22, 32.5], [-6.1, 4.26, 30.39], [-1.34, 2.13, 30.35], [-9.41, 2.11, 50.11], [-10.59, 4.24, 50.96], [-12.05, 4.23, 48.57], [-7.53, 2.11, 48.35], [-9.01, 2.1, 46.19], [-10.52, 4.22, 46.19], [-12.17, 4.22, 43.93], [-7.62, 2.09, 43.93], [-9.01, 2.1, 41.68], [-10.52, 4.22, 41.68], [-12.17, 4.22, 39.43], [-7.62, 2.09, 39.43], [-9.01, 2.1, 37.18], [-10.52, 4.22, 37.17], [-12.21, 4.22, 34.96], [-7.53, 2.1, 34.99], [-8.86, 2.1, 32.73], [-10.41, 4.23, 32.81], [-12.46, 4.25, 31.05], [-7.86, 2.14, 30.34]], "largest_force_eV_per_A": 0.022}, "run_times": ["structure search with the learned potential PET-MAD and D3 (88 atoms): 146 s on 16 vCPUs (AMD EPYC).", "r²SCAN+rVV10 potentials and edges of a bulk crystal in our DFT code, 2 runs (4 atoms): 5 to 6 s each on 16 vCPUs (AMD EPYC).", "HSE06 band edges of a bulk crystal in our DFT code, 2 runs (4 atoms): 8 to 9 s each on 16 vCPUs (AMD EPYC).", "r²SCAN+rVV10 relaxation of a slab in our DFT code, 5 runs (40 to 88 atoms): 26 to 282 s each on 16 vCPUs (AMD EPYC, Intel Xeon).", "r²SCAN+rVV10 single point of a slab in our DFT code, 5 runs (40 to 88 atoms): 32 to 160 s each on 16 vCPUs (AMD EPYC, Intel Xeon)."]}